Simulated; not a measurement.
{"material": "Pm-3m SmRh(100) on I4/mmm CsAuCl₃(001)", "family": "metals on semiconductors and insulators", "design": {"substrate": "CsAuCl3", "film": "SmRh", "fit": 1}, "method": "One abrupt interface between two stoichiometric slabs in vacuum, at 0 K, with the film strained to the substrate. Indices are on the axes of each space group's standard setting. Each crystal was relaxed beforehand in r²SCAN+rVV10 in VASP. The learned potential PET-MAD ranked its faces and endings, and with D3 chose the arrangement, and but for magnetic metals and some other magnets set the film's thinning and inner displacements and each slab's far face, which DFT holds as they are. r²SCAN+rVV10 in our DFT code (PAW, 480 eV, dipole correction) relaxed up to 6 Å on each side of the interface, and the same atoms of each slab alone, for up to three pairs of endings. The values are those of the pair with the highest work of separation less the cost of its two cuts, which is the potential's less what the bare slabs gain in DFT. Band edges are those of the unstrained bulk crystals in HSE06, plus any spin–orbit shift from r²SCAN in VASP, lined up by the atoms' potentials in each slab's middle, and followed to the interface along any field there.", "check_against_measurements": {"summary": "The barriers were compared with published measurements on 249 pairs, whatever face was measured and with a pair's two barriers related by its measured gap, and were 0.45 eV off for electrons and 0.53 for holes (root mean square), with the largest misses on wide gaps. Their differences between two substrates under one metal beat predicting none, though for electrons only narrowly without the gaps of over 5 eV, but those between two metals on one substrate didn't: they were 0.44 eV off against 0.38, though 70% of those measured at 0.2 eV or more had the right sign. The works were compared with those of 62 pairs, mostly from liquid drops on ceramics or glass and then raised by 28% (the median by which the solid metals' calculated surface energies exceed their liquids' measured surface tensions), and were 0.76 J/m² too high on average, most of all on nitrides, SiC and diamond, and their differences were worse than predicting none (1.04 against 0.54 J/m²). The dipole is unchecked. Where two metals' barriers were calculated to differ by 0.65 eV or more, the measured difference was typically a third of that, so a ranking of metals is the calculation's, and may not hold in real contacts. The 25 electron barriers that were calculated at 0.6 eV or less, with 1.5 eV or more for holes, were 0.5 eV too low on average. About a fifth of the library was added after this comparison: most of its magnets, ordered alloys and semimetals, every crystal of over 24 atoms, and those with Pr, Nd or a noble gas. Eleven electron barriers with those metals, seven of them Cr's, were then 0.77 eV off, or 0.43 without Cr on BN, which was 2.2 eV too low. Three more were stopped unfinished.", "properties": {"electron barrier": {"bar": "missed, with an error in a change of substrate of 0.63 eV, against a bar of 0.40 and 1.31 for predicting no change", "least_change_taken_as_resolved": "0.65 eV"}, "hole barrier": {"bar": "missed, with an error in a change of substrate of 0.80 eV, against a bar of 0.40 and 1.71 for predicting no change", "least_change_taken_as_resolved": "0.8 eV"}}, "failed": {"a barrier's change between two metals on one substrate": "an error of 0.44 eV, against a bar of 0.40 and 0.38 for predicting no change", "work of separation": "an error in a change of 1.04 J/m², against a bar of 0.45 and 0.54 for predicting no change"}}, "known_limit": "Against measurements of liquid metals on crystals with a gap, this method's works of separation did worse than predicting no change. They are those of ideal, clean faces, and can be many times the measured ones, above all on diamond, SiC and nitrides. Where our DFT code holds a lanthanide's 4f shell in the core, it uses pslibrary's PAW files with an added f projector. That projector was set by agreement with VASP, so a repeat in VASP isn't wholly independent. Our DFT code often warns that a k-mesh, which is shifted off Γ, lacks the crystal's symmetry. For 107 bulk crystals with that warning, the HSE06 gaps were within 0.1 eV of VASP's. Its effect on the slabs is untested.", "warnings": ["The 4f electrons of Sm are held in the core, as for a trivalent atom, by pslibrary's PAW files with an added f projector that was set by agreement with VASP.", "Nothing tests how far the two crystals would react in time, or whether this interface could be grown. Other faces, endings or oxygen contents can give very different values."], "caution": "Some of these results are doubtful; see the notes after them.", "substrate": {"formula": "CsAuCl3", "space_group": "I4/mmm", "lattice_lengths_A": [7.327, 7.327, 10.779], "face": "(001)", "cells_in_the_ending": 1, "outer_planes_before_relaxing": "Cs, Cl at 0.4 Å, Au₂Cl₄ at 2.7 Å (the cut goes through a plane of Cs₂, and leaves it partly filled, with Cs)", "on_the_relaxed_bare_face": "each element's outermost atom lies at a depth of 0.0 Å for Cl, 0.2 Å for Cs and 2.3 Å for Au", "hse06_gap_eV": 0.84, "r2scan_rvv10_gap_without_spin_orbit_coupling_eV": 0.47, "spin_orbit_coupling_included": true, "bare_ionisation_energy_eV": 5.01, "bare_electron_affinity_eV": 4.17}, "film": {"formula": "SmRh", "space_group": "Pm-3m", "lattice_lengths_A": [3.468, 3.468, 3.468], "face": "(100)", "cells_in_the_ending": 1, "outer_planes_before_relaxing": "Rh, Sm at 1.7 Å", "on_the_relaxed_bare_face": "each element's outermost atom lies at a depth of 0.0 Å for Rh and 1.2 Å for Sm", "note": "The lattice lengths are the unstrained crystal's, and the bare levels the strained film's.", "bare_work_function_eV": 4.18}, "fit": "9 cells of SmRh(100) on 2 of CsAuCl₃(001), with [001] along [110], in 107.4 Å² and 172 atoms; the film is strained by −0.4% and −0.4% in the plane and +0.4% along its normal", "values": {"electron_barrier_eV": 0.12, "hole_barrier_eV": 0.72, "work_of_separation_J_per_m2": 0.51, "shortest_distance_across_A": 2.54, "interface_dipole_eV": -0.11}, "standard_errors": {"electron_barrier_eV": 0.2, "hole_barrier_eV": 0.2, "interface_dipole_eV": 0.2}, "definitions": {"electron_barrier_eV": "The substrate's conduction edge less the Fermi level.", "hole_barrier_eV": "The Fermi level less the substrate's valence edge.", "work_of_separation_J_per_m2": "The energy to part the interface into two relaxed slabs, with the film still strained.", "shortest_distance_across_A": "The shortest distance between an atom of the substrate and one of the film.", "interface_dipole_eV": "How far joining raises the film's levels against the substrate's, from where a common vacuum level puts them.", "standard_errors": "Rough allowances for tied endings, a field in a slab, charge in r²SCAN's bands or a semimetal's gap on the k-mesh. They aren't statistical, and leave out the method's own error."}, "search": ["the learned potential PET-MAD, with D3's dispersion, relaxed 32 placings of 2 pairs of endings, and has a work of separation of 0.51 J/m² for this one", "CsAuCl₃ ends, before relaxing and in one cell of its face, in Cs, Cl at 0.4 Å, Au₂Cl₄ at 2.7 Å (the cut goes through a plane of Cs₂, and leaves it partly filled, with Cs)", "SmRh ends, before relaxing and in one cell of its face, in Rh, Sm at 1.7 Å", "the potential has no spin, and was given Y in place of Sm"], "other_endings": [], "bonding": "shortest distance across 2.54 Å (Rh–Cl, the film's atom first); contacts within 1.17 times their covalent radii and 0.7 Å of both atoms' shortest: Rh–Cl 3.7 per nm² at 2.54–2.57 Å, Rh–Cs 1.9 per nm² at 2.98–2.99 Å", "structure": {"cell_A": [[7.327, 7.327, 0.0], [-7.327, 7.327, 0.0], [0.0, 0.0, 53.76]], "symbols": "Cs Cl Au Au Cl Cl Cl Cl Cl Cs Cs Cl Au Au Cl Cl Cl Cl Cl Cs Cs Cl Au Au Cl Cl Cl Cl Cl Cs Cs Cl Au Au Cl Cl Cl Cl Cl Cs Cs Cl Au Au Cl Cl Cl Cl Cl Cs Cs Cl Au Au Cl Cl Cl Cl Cl Cs Cs Cl Au Au Cl Cl Cl Cl Cl Cs Cs Cl Au Au Cl Cl Cl Cl Cl Cs Cs Cl Au Au Cl Cl Cl Cl Cl Cs Cs Cl Au Au Cl Cl Cl Cl Cl Cs Sm Rh Sm Rh Sm Rh Sm Rh Sm Rh Sm Rh Sm Rh Sm Rh Sm Rh Sm Rh Sm Rh Sm Rh Sm Rh Sm Rh Sm Rh Sm Rh Sm Rh Sm Rh Sm Rh Sm Rh Sm Rh Sm Rh Sm Rh Sm Rh Sm Rh Sm Rh Sm Rh Sm Rh Sm Rh Sm Rh Sm Rh Sm Rh Sm Rh Sm Rh Sm Rh Sm Rh", "substrate_atoms": 100, "positions_from_the_learned_potential_A": [[-3.65, 7.32, 7.21], [-7.32, 7.33, 6.99], [-7.32, 7.33, 9.31], [-3.66, 10.99, 9.44], [-2.0, 12.65, 9.46], [-5.32, 9.33, 9.46], [2.0, 5.32, 9.45], [-2.0, 9.33, 9.45], [-7.32, 7.32, 11.63], [0.0, 3.66, 12.1], [-3.66, 7.32, 12.16], [3.66, 3.66, 12.51], [3.66, 3.66, 14.82], [0.0, 0.0, 14.82], [1.66, 1.66, 14.82], [5.66, 5.66, 14.82], [-1.66, 8.99, 14.82], [1.66, 5.66, 14.82], [3.66, 3.66, 17.13], [-3.66, 7.33, 17.51], [0.0, 3.66, 17.51], [7.33, 7.33, 17.9], [0.0, 0.0, 20.21], [3.66, 3.66, 20.21], [5.33, 5.33, 20.21], [2.0, 2.0, 20.21], [2.0, 5.33, 20.21], [-2.0, 9.33, 20.21], [0.0, 0.0, 22.52], [0.0, 3.66, 22.9], [-3.66, 7.33, 22.9], [3.66, 3.66, 23.29], [3.66, 3.66, 25.6], [0.0, 0.0, 25.6], [1.66, 1.66, 25.6], [5.66, 5.66, 25.6], [-1.66, 8.99, 25.6], [1.66, 5.66, 25.6], [3.66, 3.66, 27.91], [-3.67, 7.32, 28.19], [-0.0, 3.66, 28.25], [-0.01, 0.01, 28.74], [7.3, 7.32, 31.06], [3.64, 3.66, 30.99], [-1.97, 12.63, 30.92], [1.92, 2.03, 30.93], [1.92, 5.3, 30.93], [-1.97, 9.34, 30.92], [-0.04, 14.61, 33.49], [-3.68, 7.35, 32.84], [3.67, 7.32, 7.21], [0.0, 7.33, 6.99], [0.01, 7.33, 9.31], [-3.66, 3.66, 9.44], [-2.0, 5.32, 9.46], [2.01, 9.33, 9.46], [2.0, 12.64, 9.45], [-2.0, 2.0, 9.45], [0.01, 7.32, 11.63], [0.0, 10.98, 12.1], [3.67, 7.32, 12.16], [3.66, 10.99, 12.51], [-3.66, 3.66, 14.82], [0.0, 7.33, 14.82], [1.66, 8.99, 14.82], [-1.66, 5.66, 14.82], [5.66, 8.99, 14.82], [1.66, 12.99, 14.82], [-3.66, 3.66, 17.13], [3.66, 7.33, 17.51], [0.0, 10.99, 17.51], [-0.0, 7.33, 17.9], [0.0, 7.33, 20.21], [-3.66, 3.66, 20.21], [-2.0, 5.33, 20.21], [2.0, 9.33, 20.21], [-5.33, 5.33, 20.21], [5.33, 9.33, 20.21], [0.0, 7.33, 22.52], [0.0, 10.99, 22.9], [3.66, 7.33, 22.9], [3.66, 10.99, 23.29], [-3.66, 3.66, 25.6], [0.0, 7.33, 25.6], [1.66, 8.99, 25.6], [-1.66, 5.66, 25.6], [-1.66, 1.66, 25.6], [-5.66, 5.66, 25.6], [-3.66, 3.66, 27.91], [3.66, 7.33, 28.19], [0.0, 10.99, 28.25], [-0.01, 7.34, 28.73], [-0.02, 7.32, 31.05], [3.64, 10.99, 31.01], [-1.98, 5.3, 30.94], [1.92, 9.35, 30.96], [1.93, 12.63, 30.94], [-1.97, 2.03, 30.96], [-0.05, 7.33, 33.48], [3.65, 7.29, 32.85], [1.13, 8.52, 46.77], [3.57, 8.52, 45.24], [1.13, 8.53, 43.46], [3.57, 8.53, 41.83], [1.13, 8.53, 40.09], [3.57, 8.51, 38.52], [1.11, 8.54, 36.77], [3.57, 8.55, 35.57], [3.57, 10.96, 46.77], [-1.32, 3.64, 45.24], [3.57, 10.97, 43.46], [-1.32, 3.64, 41.83], [3.57, 10.97, 40.09], [-1.3, 3.65, 38.5], [3.57, 10.97, 36.79], [-1.38, 3.63, 35.49], [-1.32, 6.08, 46.77], [1.12, 6.08, 45.24], [-1.32, 6.09, 43.46], [1.13, 6.09, 41.83], [-1.32, 6.09, 40.09], [1.15, 6.06, 38.49], [-1.31, 6.08, 36.76], [1.05, 6.17, 35.43], [3.57, 6.08, 46.77], [6.01, 6.08, 45.24], [3.57, 6.09, 43.46], [6.01, 6.09, 41.83], [3.57, 6.09, 40.09], [5.98, 6.06, 38.49], [3.56, 6.06, 36.7], [6.08, 6.16, 35.43], [6.01, 8.52, 46.77], [1.12, 1.2, 45.24], [6.01, 8.53, 43.46], [1.13, 1.2, 41.83], [6.01, 8.53, 40.09], [1.15, 1.23, 38.49], [6.02, 8.53, 36.77], [1.05, 1.12, 35.43], [1.13, 3.64, 46.77], [3.57, 3.64, 45.24], [1.13, 3.64, 43.46], [3.57, 3.64, 41.83], [1.13, 3.64, 40.09], [3.57, 3.64, 38.46], [1.12, 3.64, 36.62], [3.56, 3.64, 35.42], [-1.32, 10.96, 46.77], [1.12, 10.97, 45.24], [-1.32, 10.97, 43.46], [1.13, 10.97, 41.83], [-1.32, 10.97, 40.09], [1.11, 10.97, 38.5], [-1.32, 10.96, 36.62], [1.18, 10.97, 35.5], [1.13, 13.41, 46.77], [-3.76, 6.08, 45.24], [1.13, 13.41, 43.46], [-3.76, 6.09, 41.83], [1.13, 13.41, 40.09], [-3.76, 6.1, 38.52], [1.1, 13.41, 36.77], [-3.78, 6.06, 35.56], [-3.76, 8.52, 46.77], [-1.32, 8.52, 45.24], [-3.76, 8.53, 43.46], [-1.32, 8.53, 41.83], [-3.76, 8.53, 40.09], [-1.34, 8.55, 38.49], [-3.76, 8.55, 36.7], [-1.24, 8.45, 35.43]], "relaxed_positions_A": [[-3.65, 7.32, 7.21], [-7.32, 7.33, 6.99], [-7.32, 7.33, 9.31], [-3.66, 10.99, 9.44], [-2.0, 12.65, 9.46], [-5.32, 9.33, 9.46], [2.0, 5.32, 9.45], [-2.0, 9.33, 9.45], [-7.32, 7.32, 11.63], [0.0, 3.66, 12.1], [-3.66, 7.32, 12.16], [3.66, 3.66, 12.51], [3.66, 3.66, 14.82], [0.0, 0.0, 14.82], [1.66, 1.66, 14.82], [5.66, 5.66, 14.82], [-1.66, 8.99, 14.82], [1.66, 5.66, 14.82], [3.66, 3.66, 17.13], [-3.66, 7.33, 17.51], [0.0, 3.66, 17.51], [7.33, 7.33, 17.9], [0.0, 0.0, 20.21], [3.66, 3.66, 20.21], [5.33, 5.33, 20.21], [2.0, 2.0, 20.21], [2.0, 5.33, 20.21], [-2.0, 9.33, 20.21], [0.0, 0.0, 22.52], [0.0, 3.66, 22.9], [-3.66, 7.33, 22.9], [3.66, 3.66, 23.29], [3.66, 3.66, 25.6], [0.0, 0.0, 25.6], [1.66, 1.66, 25.6], [5.66, 5.66, 25.6], [-1.66, 8.99, 25.6], [1.66, 5.66, 25.6], [3.66, 3.66, 27.91], [-3.67, 7.33, 28.22], [-0.0, 3.66, 28.28], [-0.02, 0.0, 28.7], [7.3, 7.32, 31.05], [3.63, 3.66, 31.01], [-1.96, 12.64, 30.96], [1.9, 2.01, 30.96], [1.9, 5.31, 30.96], [-1.96, 9.34, 30.96], [-0.05, 14.63, 33.47], [-3.7, 7.31, 32.85], [3.67, 7.32, 7.21], [0.0, 7.33, 6.99], [0.01, 7.33, 9.31], [-3.66, 3.66, 9.44], [-2.0, 5.32, 9.46], [2.01, 9.33, 9.46], [2.0, 12.64, 9.45], [-2.0, 2.0, 9.45], [0.01, 7.32, 11.63], [0.0, 10.98, 12.1], [3.67, 7.32, 12.16], [3.66, 10.99, 12.51], [-3.66, 3.66, 14.82], [0.0, 7.33, 14.82], [1.66, 8.99, 14.82], [-1.66, 5.66, 14.82], [5.66, 8.99, 14.82], [1.66, 12.99, 14.82], [-3.66, 3.66, 17.13], [3.66, 7.33, 17.51], [0.0, 10.99, 17.51], [0.0, 7.33, 17.9], [0.0, 7.33, 20.21], [-3.66, 3.66, 20.21], [-2.0, 5.33, 20.21], [2.0, 9.33, 20.21], [-5.33, 5.33, 20.21], [5.33, 9.33, 20.21], [0.0, 7.33, 22.52], [0.0, 10.99, 22.9], [3.66, 7.33, 22.9], [3.66, 10.99, 23.29], [-3.66, 3.66, 25.6], [0.0, 7.33, 25.6], [1.66, 8.99, 25.6], [-1.66, 5.66, 25.6], [-1.66, 1.66, 25.6], [-5.66, 5.66, 25.6], [-3.66, 3.66, 27.91], [3.65, 7.33, 28.22], [-0.01, 10.99, 28.28], [-0.01, 7.33, 28.7], [-0.03, 7.33, 31.05], [3.64, 10.99, 30.97], [-1.96, 5.3, 30.93], [1.91, 9.35, 30.93], [1.91, 12.63, 30.92], [-1.96, 2.02, 30.94], [-0.05, 7.33, 33.47], [3.63, 7.34, 32.85], [1.13, 8.52, 46.81], [3.57, 8.52, 45.28], [1.14, 8.53, 43.5], [3.58, 8.53, 41.87], [1.13, 8.53, 40.13], [3.58, 8.51, 38.52], [1.13, 8.54, 36.75], [3.58, 8.54, 35.58], [3.58, 10.96, 46.81], [-1.31, 3.64, 45.28], [3.58, 10.97, 43.5], [-1.31, 3.64, 41.87], [3.58, 10.97, 40.13], [-1.29, 3.64, 38.5], [3.58, 10.97, 36.77], [-1.37, 3.64, 35.49], [-1.31, 6.08, 46.81], [1.13, 6.08, 45.28], [-1.31, 6.09, 43.5], [1.13, 6.09, 41.87], [-1.31, 6.09, 40.13], [1.16, 6.05, 38.47], [-1.3, 6.07, 36.74], [1.07, 6.17, 35.44], [3.58, 6.08, 46.81], [6.02, 6.08, 45.28], [3.58, 6.09, 43.5], [6.02, 6.09, 41.87], [3.58, 6.09, 40.13], [5.99, 6.06, 38.48], [3.58, 6.05, 36.69], [6.09, 6.16, 35.44], [6.02, 8.52, 46.81], [1.13, 1.2, 45.28], [6.02, 8.53, 43.5], [1.13, 1.2, 41.87], [6.02, 8.53, 40.13], [1.16, 1.23, 38.47], [6.03, 8.54, 36.74], [1.07, 1.12, 35.45], [1.13, 3.64, 46.81], [3.57, 3.64, 45.28], [1.14, 3.64, 43.5], [3.58, 3.64, 41.87], [1.13, 3.64, 40.13], [3.58, 3.64, 38.45], [1.13, 3.64, 36.58], [3.58, 3.64, 35.41], [-1.31, 10.96, 46.81], [1.13, 10.97, 45.28], [-1.31, 10.97, 43.5], [1.13, 10.97, 41.87], [-1.31, 10.97, 40.13], [1.11, 10.97, 38.5], [-1.3, 10.97, 36.59], [1.2, 10.97, 35.49], [1.13, 13.41, 46.81], [-3.75, 6.08, 45.28], [1.14, 13.41, 43.5], [-3.75, 6.09, 41.87], [1.13, 13.41, 40.13], [-3.75, 6.1, 38.52], [1.13, 13.4, 36.75], [-3.75, 6.08, 35.57], [-3.75, 8.52, 46.81], [-1.31, 8.52, 45.28], [-3.75, 8.53, 43.5], [-1.31, 8.53, 41.87], [-3.75, 8.53, 40.13], [-1.33, 8.56, 38.47], [-3.75, 8.56, 36.69], [-1.24, 8.46, 35.44]], "largest_force_eV_per_A": 0.018}, "notes_on_the_results": {"warnings": ["CsAuCl₃'s bare levels, and so the dipole, are those of its partly filled plane, and may be far from a real surface's. So may the line-up, where the crystals hardly bond.", "The Fermi level has reached r²SCAN's own conduction band, whose carriers hold it back, so the barriers are less sure. The edges are read just behind the relaxed atoms."]}, "run_times": ["structure search with the learned potential PET-MAD and D3 (172 atoms): 483 s on 16 vCPUs (AMD EPYC).", "r²SCAN+rVV10 potentials and edges of a bulk crystal in our DFT code (10 atoms): 8 s on 16 vCPUs (AMD EPYC).", "HSE06 band edges of a bulk crystal in our DFT code (10 atoms): 12 s on 16 vCPUs (AMD EPYC).", "r²SCAN+rVV10 relaxation of a slab in our DFT code, 3 runs (72 to 172 atoms): 42 to 1,088 s each on 16 vCPUs (AMD EPYC).", "r²SCAN+rVV10 single point of a slab in our DFT code (172 atoms): 469 s on 60 vCPUs (AMD EPYC).", "r²SCAN+rVV10 single point of a slab in our DFT code, 2 runs (72 to 100 atoms): 42 to 121 s each on 16 vCPUs (AMD EPYC)."]}